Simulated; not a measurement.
{"property": "how strain changes a point defect's energies", "host": "rutile SnO2", "formula": "SnO2", "defect": "Ga on a site of Sn paired with Ga on a site of Sn", "symbol": "Ga_Sn–Ga_Sn", "method": "Plane-wave PAW DFT, in a supercell of 120 sites with one k-point away from Γ, Gaussian smearing of 0.01 eV and no symmetry, at 0 K and without vibrations, dispersion or spin–orbit coupling. Each charge starts from its own lowest site, structure and spin, which a search of many sites, rebonded shapes and random moves had found in r²SCAN and HSE06, without strain and with an older build. HSE06 relaxed the atoms to 0.005 eV/Å without strain, and to 0.01 at each strain of the series. DD-r²SCAN and r²SCAN each moved the atoms again, without strain. Each method has its own lattice and elastic constants, and its cutoff's middle is 510 eV in HSE06, 570 eV in DD-r²SCAN and 570 eV in r²SCAN. DD-r²SCAN is a dielectric-dependent global hybrid on r²SCAN, whose 24.3% of exact exchange is the inverse of r²SCAN's optical permittivity. G₀W₀ gives only the slope of the host's gap, on r²SCAN's orbitals and lattice and among 4×4×4 k-points, and warned that its gap or screening isn't converged. Each relaxed cell was searched for lower electronic states, with an open shell's net spin held. A strained one starts from the unstrained structure and magnetic order, so another form may come lower under strain. Dipoles come from the stress less the perfect supercell's, averaged over the defect's own symmetry. Charged formation energies have Kumagai and Oba's correction, with r²SCAN's static permittivity and its slope in the strain. Their dipoles take the band edge's own slope, in place of the program's estimated offset.", "known_error": "Against measurements, and as a share of their mean size, HSE06 missed the volumes of 12 dopants in Si, Ge, GaAs and diamond by 20% on average, the pressure shifts of 16 levels in Si, Ge, GaAs and InP by 19%, and the traceless dipoles of 6 defects in Si and diamond by 26%, with every clear sign right. Most of those levels' shifts are largely the band's own. No other host was checked, and so no oxide or nitride.", "definitions": "Strain and stress are positive in tension. The conventional cell's a lies along x and its b in the plane of x and y, and tensors are listed as xx, yy, zz, yz, xz and xy. The elastic dipole is minus the formation energy's slope in the strain, with the atoms' chemical potentials fixed. The relaxation volume is that energy's slope in the pressure, where 1 Å³ is 6.24 meV/GPa. It's the crystal's change of volume at a fixed number of sites. An atom's listed neighbours are only its nearest, and may leave out bonds that are over about a tenth longer. A charged defect's values depend on where its electrons go, and have the Fermi level tied to the valence band's top unless they name the conduction band. Where a strain splits either edge, dipoles and slopes take its mean, while the series takes the highest valence state and the lowest conduction one. Under biaxial strain the crystal is a film on the named plane with a free face, and under uniaxial stress a bar along the named direction with free sides, both by linear elasticity. The values hold only for the printed form and its copies under the host's symmetry. Any form on an unlike site or along an unlike bond wasn't strained, though it can lie close in energy and have slopes of the other sign.", "notes": ["At the charge -2: In the search this pair lay above its separated parts at every Fermi level, so it isn't bound, and would last only while they can't move.", "By the search it can also take the charge 0 and +1, at which it wasn't strained.", "All the methods share a supercell and k-point that needn't have the host's symmetry. Where an unpaired electron has nearly equal orbitals to choose from, that can pick one or turn the dipole."], "host_crystal": {"space_group": "P4_2/mnm", "a_b_c_Å": {"HSE06": [4.755, 4.755, 3.188], "DD-r²SCAN": [4.721, 4.721, 3.172], "r²SCAN": [4.76, 4.76, 3.201]}, "volume_per_atom_Å3": {"HSE06": 12.01, "DD-r²SCAN": 11.78, "r²SCAN": 12.08}, "bulk_modulus_GPa": {"HSE06": 206, "DD-r²SCAN": 227, "r²SCAN": 203}, "elastic_constants_in_HSE06_GPa": {"C11": 259, "C12": 173, "C13": 155, "C33": 454, "C44": 101, "C66": 206}, "band_gap_eV": {"HSE06": 2.94, "DD-r²SCAN": 4.32, "r²SCAN": 1.78}, "gap_under_pressure_meV_per_GPa": {"HSE06": 55.0, "DD-r²SCAN": 53.7, "r²SCAN": 53.5, "G₀W₀": 69.0}, "dipole_to_add_per_unit_charge_for_the_conduction_band_in_HSE06_eV": [10.5, 10.5, 15.2, 0.0, 0.0, 0.0]}, "states": [{"charge": -1, "net_spin_μB": 1, "structure_in_HSE06": {"point_group_within_0.04_Å": "m", "in_words": "One Ga has 5 O at 1.92 to 2.00 Å and 1 O at 2.17 Å, and lies 0.16 Å from a site of Sn, which in the perfect crystal has 6 neighbours at a mean 2.06 Å. One Ga has 5 O at 1.94 to 2.01 Å and 1 O at 2.16 Å, and lies on a site of Sn, which in the perfect crystal has 6 neighbours at a mean 2.06 Å. The largest moments, in μB, are 0.87 on O.", "nearest_atoms_Å": ["Ga 1.27 -1.28 0.83", "Ga -1.27 1.28 -0.83", "O 2.62 -2.64 0.84", "O -2.14 2.15 -2.34", "O 0.27 -2.08 -0.69", "O 2.08 -0.28 -0.69", "O -2.10 2.11 0.78", "O 2.06 -0.26 2.36", "O -0.32 0.33 -2.30", "O 0.22 2.63 -0.74", "O -2.62 -0.21 -0.74", "O 0.24 -2.06 2.36", "O -0.26 0.26 0.78"]}, "Bader_charges_and_volumes_in_HSE06": "Ga +2.06 e and 7.2 Å³; Ga +2.06 e and 7.3 Å³; the perfect host's O -1.32 e and 13.1 Å³; the perfect host's Sn +2.64 e and 9.8 Å³", "elastic_dipole_eV": {"HSE06": [-8.0, -8.0, -14.5, -0.2, 0.2, -5.1], "DD-r²SCAN": [-8.9, -8.9, -15.8, -0.3, 0.3, -5.4], "r²SCAN": [-9.2, -9.2, -15.8, -0.2, 0.2, -3.1]}, "relaxation_volume_Å3": {"HSE06": -7.1, "DD-r²SCAN": -7.2, "r²SCAN": -8.2}, "relaxation_volume_with_the_Fermi_level_at_the_conduction_band_Å3": {"HSE06": -15.9, "DD-r²SCAN": -15.8, "r²SCAN": -16.8}, "slopes_of_the_formation_energy": {"meV_per_%_of_biaxial_strain": {"(0 0 1)": {"HSE06": 60, "DD-r²SCAN": 69, "r²SCAN": 74}}, "meV_per_%_of_strain_under_uniaxial_stress": {"[1 0 0]": {"HSE06": 13, "DD-r²SCAN": 14, "r²SCAN": 15}}}}, {"charge": -2, "net_spin_μB": 0, "structure_in_HSE06": {"point_group_within_0.1_Å": "m", "in_words": "One Ga has 6 O at 1.97 to 2.08 Å, and lies on a site of Sn, which in the perfect crystal has 6 neighbours at a mean 2.06 Å. One Ga has 6 O at 1.98 to 2.05 Å, and lies on a site of Sn, which in the perfect crystal has 6 neighbours at a mean 2.06 Å.", "nearest_atoms_Å": ["Ga 1.14 -1.15 0.78", "Ga -1.14 1.15 -0.78", "O -0.25 0.25 0.74", "O -0.28 0.28 -2.35", "O 0.29 -2.12 -0.76", "O 2.12 -0.31 -0.76", "O 0.26 2.62 -0.81", "O -2.08 2.09 0.74", "O 0.27 -2.10 2.34", "O 2.09 -0.29 2.34", "O -2.63 -0.24 -0.80", "O -2.08 2.09 -2.35", "O 2.61 -2.62 0.80"]}, "Bader_charges_and_volumes_in_HSE06": "Ga +2.06 e and 7.3 Å³; Ga +2.06 e and 7.3 Å³", "elastic_dipole_eV": {"HSE06": [-8.0, -8.0, -14.7, -0.2, 0.2, -0.1], "DD-r²SCAN": [-9.1, -9.1, -16.1, -0.2, 0.2, -0.1], "r²SCAN": [-8.5, -8.5, -15.2, -0.2, 0.2, -0.1]}, "relaxation_volume_Å3": {"HSE06": -7.1, "DD-r²SCAN": -7.3, "r²SCAN": -7.7}, "relaxation_volume_with_the_Fermi_level_at_the_conduction_band_Å3": {"HSE06": -24.7, "DD-r²SCAN": -24.5, "r²SCAN": -24.8}, "slopes_of_the_formation_energy": {"meV_per_%_of_biaxial_strain": {"(0 0 1)": {"HSE06": 60, "DD-r²SCAN": 70, "r²SCAN": 65}}, "meV_per_%_of_strain_under_uniaxial_stress": {"[1 0 0]": {"HSE06": 13, "DD-r²SCAN": 14, "r²SCAN": 13}}}}], "levels": [{"transition": "(-1/-2)", "above_the_valence_band_eV": {"HSE06": 1.43, "DD-r²SCAN": 2.13, "r²SCAN": 0.61}, "growth_of_its_distance_from_the_valence_band_meV_per_GPa": {"HSE06": 0, "DD-r²SCAN": -1, "r²SCAN": 3}, "growth_of_its_distance_from_the_conduction_band_meV_per_GPa": {"HSE06": 55, "DD-r²SCAN": 55, "r²SCAN": 50}}], "agreement_of_the_methods": "Each of the defect's volumes and slopes has 3 methods. Of the 9 that aren't close to zero, they agree on every sign, and their range is a median 11% of the largest size.", "series_in_HSE06": {"hydrostatic_pressure": {"volume_change_%": [-1.5, 0.0, 1.5], "pressure_GPa": [3.22, 0.0, -2.96], "band_gap_eV": [3.117, 2.944, 2.778], "charge_-1": {"change_in_formation_energy_meV": [-144, 0, 129], "mean_distance_from_Ga_to_its_5_nearest_O_Å": [1.97, 1.979, 1.987], "mean_distance_from_Ga_to_its_6_nearest_O_Å": [2.006, 2.017, 2.029]}, "charge_-2": {"change_in_formation_energy_meV": [-143, 0, 127], "mean_distance_from_Ga_to_its_6_nearest_O_Å": [2.005, 2.018, 2.03]}, "(-1/-2)_above_the_valence_band_eV": [1.435, 1.434, 1.432]}, "biaxial_strain_on_(0 0 1)": {"strain_%": [-2.0, -1.0, 0.0, 1.0, 2.0], "stress_GPa": [-6.99, -3.38, 0.0, 3.14, 6.02], "volume_change_per_unit_strain": 1.32, "band_gap_eV": [3.184, 3.058, 2.944, 2.844, 2.76], "rise_of_the_valence_top_beyond_its_mean_slope_meV": [-8, -2, 0, -2, -9], "charge_-1": {"change_in_formation_energy_meV": [-161, -70, 0, 48, 73], "mean_distance_from_Ga_to_its_5_nearest_O_Å": [1.974, 1.977, 1.979, 1.98, 1.98], "mean_distance_from_Ga_to_its_6_nearest_O_Å": [2.004, 2.011, 2.017, 2.024, 2.03]}, "charge_-2": {"change_in_formation_energy_meV": [-158, -68, 0, 45, 65], "mean_distance_from_Ga_to_its_6_nearest_O_Å": [2.001, 2.01, 2.018, 2.027, 2.036]}, "(-1/-2)_above_the_valence_band_eV": [1.437, 1.436, 1.434, 1.431, 1.426]}, "uniaxial_stress_along_[1 0 0]": {"strain_%": [-1.0, 0.0, 1.0], "stress_GPa": [-1.34, 0.0, 1.36], "volume_change_per_unit_strain": 0.27, "band_gap_eV": [2.968, 2.944, 2.923], "charge_-1": {"change_in_formation_energy_meV": [-11, 0, 14], "mean_distance_from_Ga_to_its_5_nearest_O_Å": [1.979, 1.979, 1.979], "mean_distance_from_Ga_to_its_6_nearest_O_Å": [2.016, 2.017, 2.019]}, "charge_-2": {"change_in_formation_energy_meV": [-7, 0, 16], "mean_distance_from_Ga_to_its_6_nearest_O_Å": [2.016, 2.018, 2.02]}, "(-1/-2)_above_the_valence_band_eV": [1.438, 1.434, 1.435]}}, "run_times": ["HSE06 relaxation and search for lower states of the perfect supercell, in the DFT code (120 atoms): 27 s on one H200.", "HSE06 relaxation and search for lower states, in the DFT code, 2 runs (120 atoms): 28 to 50 s each on one H100.", "HSE06 relaxations and searches for lower states under strain of the perfect supercell, in the DFT code, 2 runs (120 atoms): 42 to 43 s each on one H200.", "HSE06 relaxations and searches for lower states under strain of the perfect supercell, in the DFT code (120 atoms): 67 s on one H100.", "HSE06 relaxations and searches for lower states under strain, in the DFT code, 2 runs (120 atoms): 138 to 155 s each on one H100.", "DD-r²SCAN relaxation and search for lower states of the perfect supercell, in the DFT code (120 atoms): 31 s on one H200.", "DD-r²SCAN relaxation and search for lower states, in the DFT code, 2 runs (120 atoms): 30 to 33 s each on one H100.", "r²SCAN relaxation and search for lower states of the perfect supercell, in the DFT code (120 atoms): 69 s on 8 vCPUs (AMD EPYC).", "r²SCAN relaxation and search for lower states, in the DFT code, 2 runs (120 atoms): 123 to 225 s each on 8 vCPUs (AMD EPYC 9755)."]}